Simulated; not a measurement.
{"series": "Thermal ALD from TiI4 and Al(C2H5)3", "what_changes": "the film or its face", "about": "These values are gathered from the members' own records, and the series may have further members that aren't given here. A pair of members is compared in the methods that have both. The methods disagree on it if two put it in opposite orders, each by more than any stated margin, and it's otherwise too close to tell if one is within that margin. Signs are counted likewise. A percentage is null where the mean size is within the margin. Agreement between methods doesn't show that they're right.", "quantities": [{"quantity": "the width of the film's window of self-limited growth up to 400 °C, in K (25 for each temperature in it)", "methods_and_checks": ["Our own mean-field simulations of thermal ALD on one face of the film, every 25 °C from 50 to 650 °C, with rate constants from plane-wave DFT: rev-vdW-DF2's structures and vibrations, and each functional's single points. Doses are 10 Pa of the precursor for 2 s and 100 Pa of each co-reactant for 10 s. optB88-vdW is close kin to rev-vdW-DF2, and RPBE has no dispersion, which can give a molecule a false barrier to landing. The model has only the film's own surface and buries free carbon only where a quantity says so, so it can miss the decomposition that ends a real window. It assumes that by-products never return, so that an uphill cycle can run, that a dose of Si or B limits itself, and that just one layer of a compound film can react in a cycle, and mixes freely. It also assumes that H and a co-reactant's own species don't crowd the precursor's, though in DFT's layers they do. Many windows rest on that, so a note gives rev-vdW-DF2's value with shared crowding where it differs. Each cycle has its own list of steps, whose choice can change a carbon-bearing precursor's growth hundreds of times, and decide whether there is any. A full layer can jam, since a step's products need their whole size in it, which can give a false lack of growth. Growth can be very sensitive to those sizes: making one residue 7% smaller cut one cycle's a hundredfold, and giving fragments that differ only in H their own sizes, in place of one, moved some onsets by over 200 K, in several functionals alike. Growth counts as the film's where it's near its composition, the precursor doesn't go on depositing with its residues, and no one foreign solid stays favoured, with over one atom a nm² of its foreign elements on the face, through all the doses (in unlimited growth, the precursor's) of the last cycle, or of most of the last ones where they swing. One usually is after some dose, so a real film may be impure. Growth doesn't count as self-limited where a longer dose of the precursor, or of a co-reactant with Al or Zn, was found to raise the deposit steeply, to several layers. All four functionals put every checked deposition from a halide, a carbonyl or RuO4 too far uphill, by about half of its enthalpy's mean size, so a lack of growth, or etching, may be false even where they agree. This model missed our pass mark against published processes (70% of each outcome right, and temperatures within 50 K, better than guessing their median and 75% in order). So did an earlier version, whose cases guided its changes. It ran at its own doses, on flat faces, and is fitted to no case, but wasn't built blind to any. Growth counted, self-limited or not, at any temperature that the paper tried, unless one foreign solid stayed favoured. The figures are rev-vdW-DF2's. Its new cases are too few for a pass. Of 6 processes that grew the metal, it grew it in 3, but all of those are just old cases with one more dose. In 6 that grew an oxide or a nitride, it grew no metal, but nothing else either. For 7 precursors, its temperatures of decomposition were a mean 219 K from the published ones (42% of the absolute temperature; +162 K with its sign), or 120 K (23%; +40 K) if their carbon can become graphite, against 85 K for guessing their median. Many of the published ones are only upper bounds, and one is disputed. On the old cases, which are no test of the changes, it grew the metal in 19 of the 24 that did (RPBE in 4, and rev-vdW-DF2 in 2 if every adsorbate crowds every other), and wrongly in 3 of the 11 that didn't. It was off by 78 K (16%; +58 K) in 18 lowest reported temperatures of growth, against 47 K for guessing, and by 267 K (50%; +255 K) in 8 of decomposition, or 126 K (24%; +37 K) with graphite, against 86 K. Temperatures outside 50 to 650 °C count as those ends, and without graphite 9 of the 15 precursors didn't decompose below 650 °C. Most of the processes that grew the metal burn the ligands of Ru, Rh or Ir, and none confirms the model's growth from a chloride, or of a silicide or an aluminide. The model also missed our pass mark on published processes for Co, Cu, Ni, Pt, W and four nitrides, with no silicide or aluminide among them. They were listed beforehand, but the model was then changed after runs on closely related cycles, and a few weren't calculated. In rev-vdW-DF2 it grew the metal in 13 of 15 that did (7 if every adsorbate crowds every other, and 4 in RPBE), though two of those were only a Cu precursor's own decomposition. The count stayed at 13 until more of nitrogen's steps were added, which made it 14, but that came after these results had been seen, so the gain is no test. It grew the metal in just 2 of 12 more that had been set aside as poorer tests. It grew a conducting nitride in 2 of 10 that did, and only from 450 °C. Of 28 that gave an oxide, another nitride or nothing, it wrongly grew the conductor in 11 (4 with that crowding), and nothing in 14. With O₂ or O₃ as the only co-reactant, all 12 processes of Co, Cu, Ni and W really gave oxides, but it gave the metal in 7. It was off by a mean 122 K (23% of the absolute temperature; +89 K with its sign) in 11 lowest reported temperatures of growth, most of all on the nitrides, against 79 K for guessing their median. In 11 temperatures of decomposition, many only bounds and none on Cu or Ni, it was off by 264 K (51%; +264 K), or 135 K (26%; +84 K) with graphite, against 66 K. Those figures count as 650 °C the 2 that didn't grow below that, and the 7 that didn't decompose (1 with graphite)."], "members": [{"member": "Al₃Ti(110)", "note": "TiI3 (which is assumed to be as volatile as TiBr3) leaves as fast as its vapour pressure in the model allows at 200 to 275 °C in r²SCAN+rVV10; 200 to 225 °C in optB88-vdW. That rate is an upper bound, and the pressure can be several powers of ten off, so any etching, onset or end of growth there is unsure. At 100 to 125 °C in RPBE the cycles don't settle, but swing, and their mean is given. Such swings need the model's uniform layer, and may not be real. In rev-vdW-DF2 at 325 to 400 °C a dose converts or removes nearly all of the main solid in the one layer within reach, so with a deeper reach it might go on. Near or below the simulated amounts of C*, DFT's layers rebuild the face or react, so their saturation is unsure, and a real face may go on reacting.", "rev-vdW-DF2": 0.0, "r²SCAN+rVV10": 0.0, "optB88-vdW": 0.0, "RPBE": 0.0}, {"member": "γ-TiAl(110)", "note": "TiI3 (which is assumed to be as volatile as TiBr3) leaves as fast as its vapour pressure in the model allows at 200 to 225 °C in r²SCAN+rVV10; 200 to 225 °C in optB88-vdW. That rate is an upper bound, and the pressure can be several powers of ten off, so any etching, onset or end of growth there is unsure. Near or below the simulated amounts of C*, DFT's layers rebuild the face or react, so their saturation is unsure, and a real face may go on reacting.", "rev-vdW-DF2": 0.0, "r²SCAN+rVV10": 0.0, "optB88-vdW": 0.0, "RPBE": 0.0}], "agreement": {"margin": 25.0, "all methods but RPBE": {"on_each_member's_sign": {"agree": 0, "disagree": 0, "too_close_to_tell": 2}, "on_each_pair's_order": {"agree": 0, "disagree": 0, "too_close_to_tell": 1}}, "all methods": {"on_each_member's_sign": {"agree": 0, "disagree": 0, "too_close_to_tell": 2}, "on_each_pair's_order": {"agree": 0, "disagree": 0, "too_close_to_tell": 1}}, "r²SCAN+rVV10 against rev-vdW-DF2": {"on_each_member's_sign": {"agree": 0, "disagree": 0, "too_close_to_tell": 2}, "on_each_pair's_order": {"agree": 0, "disagree": 0, "too_close_to_tell": 1}, "mean_difference": 0.0, "mean_absolute_difference_as_percent_of_the_mean_size": null, "mean_absolute_difference_in_changes_between_members_as_percent_of_their_mean_size": null}, "optB88-vdW against rev-vdW-DF2": {"on_each_member's_sign": {"agree": 0, "disagree": 0, "too_close_to_tell": 2}, "on_each_pair's_order": {"agree": 0, "disagree": 0, "too_close_to_tell": 1}, "mean_difference": 0.0, "mean_absolute_difference_as_percent_of_the_mean_size": null, "mean_absolute_difference_in_changes_between_members_as_percent_of_their_mean_size": null}, "RPBE against rev-vdW-DF2": {"on_each_member's_sign": {"agree": 0, "disagree": 0, "too_close_to_tell": 2}, "on_each_pair's_order": {"agree": 0, "disagree": 0, "too_close_to_tell": 1}, "mean_difference": 0.0, "mean_absolute_difference_as_percent_of_the_mean_size": null, "mean_absolute_difference_in_changes_between_members_as_percent_of_their_mean_size": null}}}]}